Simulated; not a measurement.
{"series": "Diffusion of H along the Σ13 (510)[001] symmetric tilt boundary of metals", "what_changes": "the host", "about": "These values are gathered from the members' own records, and the series may have further members that aren't given here. A pair of members is compared in the methods that have both. The methods disagree on it if two put it in opposite orders, each by more than any stated margin, and it's otherwise too close to tell if one is within that margin. Signs are counted likewise. A percentage is null where the mean size is within the margin. Agreement between methods doesn't show that they're right.", "quantities": [{"quantity": "activation energy in the easiest direction, in eV", "methods_and_checks": ["r²SCAN forms and saddles in the DFT code, from a learned potential's search, with the other methods as single points on those structures, scaled to their own lattices. They're at 0 K, with one defect in a small periodic cell. Each activation energy counts from the lowest state in its own cell, so a boundary that binds the mover can have a higher one than the crystal and still carry more. H, B, C, N and O were made to travel only as interstitials. This sort missed its lab check, of activation energies in metals. Differences between guests in one metal were off by 0.41 eV, or 148% of their measured size. Differences between metals' self-diffusion were off by 0.50 eV, or 54% of their measured size. Most guests' measurements are of the triple product, which includes segregation, and were compared with the route's top over the guest in the perfect crystal. The median of three of our higher-energy boundaries stood for a polycrystal. Each was taken in its easiest direction, though a real polycrystal needs the harder ones too."], "members": [{"member": "Al (fcc)", "r²SCAN": 0.28, "PBEsol": 0.17, "RPBE": 0.21}, {"member": "Cu (fcc)", "r²SCAN": 0.15, "PBEsol": 0.17, "RPBE": 0.14}, {"member": "Mo (bcc)", "r²SCAN": 0.33, "PBEsol": 0.4, "RPBE": 0.32}, {"member": "W (bcc)", "r²SCAN": 0.2, "PBEsol": 0.29, "RPBE": 0.21}], "agreement": {"margin": 0.05, "all methods": {"on_each_member's_sign": {"agree": 4, "disagree": 0}, "on_each_pair's_order": {"agree": 2, "disagree": 1, "too_close_to_tell": 3}}, "PBEsol against r²SCAN": {"on_each_member's_sign": {"agree": 4, "disagree": 0}, "on_each_pair's_order": {"agree": 2, "disagree": 1, "too_close_to_tell": 3}, "mean_difference": 0.0175, "mean_absolute_difference_as_percent_of_the_mean_size": 30.2, "mean_absolute_difference_in_changes_between_members_as_percent_of_their_mean_size": 104.8}, "RPBE against r²SCAN": {"on_each_member's_sign": {"agree": 4, "disagree": 0}, "on_each_pair's_order": {"agree": 3, "disagree": 0, "too_close_to_tell": 3}, "mean_difference": -0.02, "mean_absolute_difference_as_percent_of_the_mean_size": 10.4, "mean_absolute_difference_in_changes_between_members_as_percent_of_their_mean_size": 38.7}}}, {"quantity": "segregation energy of the lowest state, in eV (negative where it's bound)", "methods_and_checks": ["r²SCAN forms and saddles in the DFT code, from a learned potential's search, with the other methods as single points on those structures, scaled to their own lattices. They're at 0 K, with one defect in a small periodic cell. Each activation energy counts from the lowest state in its own cell, so a boundary that binds the mover can have a higher one than the crystal and still carry more. H, B, C, N and O were made to travel only as interstitials. This sort missed its lab check, of activation energies in metals. Differences between guests in one metal were off by 0.41 eV, or 148% of their measured size. Differences between metals' self-diffusion were off by 0.50 eV, or 54% of their measured size. Most guests' measurements are of the triple product, which includes segregation, and were compared with the route's top over the guest in the perfect crystal. The median of three of our higher-energy boundaries stood for a polycrystal. Each was taken in its easiest direction, though a real polycrystal needs the harder ones too."], "members": [{"member": "Al (fcc)", "r²SCAN": -0.47, "PBEsol": -0.32, "RPBE": -0.34}, {"member": "Cu (fcc)", "r²SCAN": -0.29, "PBEsol": -0.28, "RPBE": -0.23}, {"member": "Mo (bcc)", "r²SCAN": -0.99, "PBEsol": -1.05, "RPBE": -0.94}, {"member": "W (bcc)", "r²SCAN": -1.24, "PBEsol": -1.28, "RPBE": -1.19}], "agreement": {"margin": 0.05, "all methods": {"on_each_member's_sign": {"agree": 4, "disagree": 0}, "on_each_pair's_order": {"agree": 5, "disagree": 0, "too_close_to_tell": 1}}, "PBEsol against r²SCAN": {"on_each_member's_sign": {"agree": 4, "disagree": 0}, "on_each_pair's_order": {"agree": 5, "disagree": 0, "too_close_to_tell": 1}, "mean_difference": 0.015, "mean_absolute_difference_as_percent_of_the_mean_size": 8.7, "mean_absolute_difference_in_changes_between_members_as_percent_of_their_mean_size": 20.2}, "RPBE against r²SCAN": {"on_each_member's_sign": {"agree": 4, "disagree": 0}, "on_each_pair's_order": {"agree": 6, "disagree": 0}, "mean_difference": 0.0725, "mean_absolute_difference_as_percent_of_the_mean_size": 9.7, "mean_absolute_difference_in_changes_between_members_as_percent_of_their_mean_size": 7.4}}}, {"quantity": "activation energy in the easiest direction less the perfect crystal's, in eV", "methods_and_checks": ["r²SCAN forms and saddles in the DFT code, from a learned potential's search, with the other methods as single points on those structures, scaled to their own lattices. They're at 0 K, with one defect in a small periodic cell. Each activation energy counts from the lowest state in its own cell, so a boundary that binds the mover can have a higher one than the crystal and still carry more. H, B, C, N and O were made to travel only as interstitials. This sort missed its lab check, of activation energies in metals. Differences between guests in one metal were off by 0.41 eV, or 148% of their measured size. Differences between metals' self-diffusion were off by 0.50 eV, or 54% of their measured size. Most guests' measurements are of the triple product, which includes segregation, and were compared with the route's top over the guest in the perfect crystal. The median of three of our higher-energy boundaries stood for a polycrystal. Each was taken in its easiest direction, though a real polycrystal needs the harder ones too."], "members": [{"member": "Al (fcc)", "r²SCAN": 0.07, "PBEsol": -0.01, "RPBE": 0.04}, {"member": "Cu (fcc)", "r²SCAN": -0.21, "PBEsol": -0.23, "RPBE": -0.17}, {"member": "Mo (bcc)", "r²SCAN": 0.16, "PBEsol": 0.24, "RPBE": 0.16}, {"member": "W (bcc)", "r²SCAN": -0.02, "PBEsol": 0.09, "RPBE": 0.01}], "agreement": {"margin": 0.05, "all methods": {"on_each_member's_sign": {"agree": 2, "disagree": 0, "too_close_to_tell": 2}, "on_each_pair's_order": {"agree": 5, "disagree": 1}}, "PBEsol against r²SCAN": {"on_each_member's_sign": {"agree": 2, "disagree": 0, "too_close_to_tell": 2}, "on_each_pair's_order": {"agree": 5, "disagree": 1}, "mean_difference": 0.0225, "mean_absolute_difference_as_percent_of_the_mean_size": 63.0, "mean_absolute_difference_in_changes_between_members_as_percent_of_their_mean_size": 55.8}, "RPBE against r²SCAN": {"on_each_member's_sign": {"agree": 2, "disagree": 0, "too_close_to_tell": 2}, "on_each_pair's_order": {"agree": 5, "disagree": 0, "too_close_to_tell": 1}, "mean_difference": 0.01, "mean_absolute_difference_as_percent_of_the_mean_size": 21.7, "mean_absolute_difference_in_changes_between_members_as_percent_of_their_mean_size": 20.0}}}, {"quantity": "activation energy of that mover's dilute flux in the easiest direction less the perfect crystal's, in eV (with the segregation energy counted)", "methods_and_checks": ["r²SCAN forms and saddles in the DFT code, from a learned potential's search, with the other methods as single points on those structures, scaled to their own lattices. They're at 0 K, with one defect in a small periodic cell. Each activation energy counts from the lowest state in its own cell, so a boundary that binds the mover can have a higher one than the crystal and still carry more. H, B, C, N and O were made to travel only as interstitials. This sort missed its lab check, of activation energies in metals. Differences between guests in one metal were off by 0.41 eV, or 148% of their measured size. Differences between metals' self-diffusion were off by 0.50 eV, or 54% of their measured size. Most guests' measurements are of the triple product, which includes segregation, and were compared with the route's top over the guest in the perfect crystal. The median of three of our higher-energy boundaries stood for a polycrystal. Each was taken in its easiest direction, though a real polycrystal needs the harder ones too."], "members": [{"member": "Al (fcc)", "r²SCAN": -0.4, "PBEsol": -0.32, "RPBE": -0.31}, {"member": "Cu (fcc)", "r²SCAN": -0.5, "PBEsol": -0.5, "RPBE": -0.4}, {"member": "Mo (bcc)", "r²SCAN": -0.84, "PBEsol": -0.82, "RPBE": -0.79}, {"member": "W (bcc)", "r²SCAN": -1.26, "PBEsol": -1.19, "RPBE": -1.18}], "agreement": {"margin": 0.05, "all methods": {"on_each_member's_sign": {"agree": 4, "disagree": 0}, "on_each_pair's_order": {"agree": 6, "disagree": 0}}, "PBEsol against r²SCAN": {"on_each_member's_sign": {"agree": 4, "disagree": 0}, "on_each_pair's_order": {"agree": 6, "disagree": 0}, "mean_difference": 0.0425, "mean_absolute_difference_as_percent_of_the_mean_size": 5.7, "mean_absolute_difference_in_changes_between_members_as_percent_of_their_mean_size": 9.9}, "RPBE against r²SCAN": {"on_each_member's_sign": {"agree": 4, "disagree": 0}, "on_each_pair's_order": {"agree": 6, "disagree": 0}, "mean_difference": 0.08, "mean_absolute_difference_as_percent_of_the_mean_size": 10.7, "mean_absolute_difference_in_changes_between_members_as_percent_of_their_mean_size": 5.5}}}]}